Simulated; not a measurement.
{"material": "R-3m RbLuSe₂(10-14) on R-3 MgPdF₆(11-20)", "family": "junctions of semiconductors and insulators", "design": {"substrate": "MgPdF6", "film": "RbLuSe2", "fit": 1}, "method": "One abrupt interface between two stoichiometric slabs in vacuum, at 0 K, with the film strained to the substrate. Indices are on the axes of each space group's standard setting. Each crystal was relaxed beforehand in r²SCAN+rVV10 in VASP. The learned potential PET-MAD ranked its faces and endings, and with D3 chose the arrangement, and but for magnetic metals and some other magnets set the film's thinning and inner displacements and each slab's far face, which DFT holds as they are. r²SCAN+rVV10 in our DFT code (PAW, 480 eV, dipole correction) relaxed up to 6 Å on each side of the interface, and the same atoms of each slab alone, for up to three pairs of endings. The values are those of the pair with the highest work of separation less the cost of its two cuts, which is the potential's less what the bare slabs gain in DFT. Band edges are those of the unstrained bulk crystals in HSE06, plus any spin–orbit shift from r²SCAN in VASP, lined up by the atoms' potentials in each slab's middle, and followed to the interface along any field there.", "check_against_measurements": {"summary": "The valence offsets were compared with published measurements on 103 pairs, whatever face was measured, and the conduction offsets on 40, many of them derived from measured gaps. They were 0.91 and 0.93 eV off (root mean square). Half of the valence offsets were within 0.38 eV, but 19 missed by over 1 eV, and the worst by 3.9 eV. Sorted afterwards, those with a face that is said to be made neutral by a partly filled plane, or with a warning of a field, did no better than predicting no change, and those with a gap of over 6 eV were about 1.2 eV off. The work and the dipole are unchecked. About a fifth of the library was added after this comparison: most of its magnets, ordered alloys and semimetals, every crystal of over 24 atoms, and those with Pr, Nd or a noble gas.", "properties": {"valence offset": {"bar": "missed, with a mean error in a change of 0.92 eV, against a bar of 0.35 and 1.76 for predicting no change", "least_change_taken_as_resolved": "0.95 eV"}, "conduction offset": {"bar": "missed, with a mean error in a change of 0.70 eV, against a bar of 0.35 and 1.42 for predicting no change", "least_change_taken_as_resolved": "0.95 eV"}}}, "known_limit": "Where our DFT code holds a lanthanide's 4f shell in the core, it uses pslibrary's PAW files with an added f projector. That projector was set by agreement with VASP, so a repeat in VASP isn't wholly independent. Our DFT code often warns that a k-mesh, which is shifted off Γ, lacks the crystal's symmetry. For 107 bulk crystals with that warning, the HSE06 gaps were within 0.1 eV of VASP's. Its effect on the slabs is untested.", "warnings": ["The 4f electrons of Lu are held in the core, as for a trivalent atom, by pslibrary's PAW files with an added f projector that was set by agreement with VASP.", "Nothing tests how far the two crystals would react in time, or whether this interface could be grown. Other faces, endings or oxygen contents can give very different values."], "caution": "Some of these results are doubtful; see the notes after them.", "substrate": {"formula": "MgPdF6", "space_group": "R-3", "lattice_lengths_A": [4.859, 4.859, 13.521], "face": "(11-20)", "cells_in_the_ending": 1, "outer_planes_before_relaxing": "F, F₂ at 0.8 Å, MgPd at 1.6 Å, F₃ at 2.4 Å (the cut goes through a plane of F₃, and leaves it partly filled, with F)", "on_the_relaxed_bare_face": "each element's outermost atom lies at a depth of 0.0 Å for F, 1.5 Å for Pd and 1.9 Å for Mg", "hse06_gap_eV": 4.24, "r2scan_rvv10_gap_without_spin_orbit_coupling_eV": 2.47, "spin_orbit_coupling_included": true, "bare_ionisation_energy_eV": 11.3, "bare_electron_affinity_eV": 7.06}, "film": {"formula": "RbLuSe2", "space_group": "R-3m", "lattice_lengths_A": [4.111, 4.111, 23.668], "face": "(10-14)", "cells_in_the_ending": 1, "outer_planes_before_relaxing": "RbLuSe, Se at 0.5 Å", "on_the_relaxed_bare_face": "each element's outermost atom lies at a depth of 0.0 Å for Rb, 0.1 Å for Se and 0.6 Å for Lu", "note": "The lattice lengths are the unstrained crystal's, and the bare levels the strained film's.", "hse06_gap_eV": 2.65, "r2scan_rvv10_gap_without_spin_orbit_coupling_eV": 2.34, "spin_orbit_coupling_included": true, "bare_ionisation_energy_eV": 4.73, "bare_electron_affinity_eV": 2.07}, "fit": "3 cells of RbLuSe₂(10-14) on 3 of MgPdF₆(11-20), with [20-2-1] along [1-102], in 113.8 Å² and 264 atoms; the film is strained by +4.8% and −4.4% in the plane and −0.1% along its normal", "values": {"valence_offset_eV": 3.41, "conduction_offset_eV": 1.83, "work_of_separation_J_per_m2": 2.0, "shortest_distance_across_A": 2.01, "interface_dipole_eV": -3.16, "alignment": "staggered (type II), with the lower conduction edge in MgPdF₆ and the higher valence edge in RbLuSe₂"}, "standard_errors": {}, "definitions": {"valence_offset_eV": "The film's valence edge less the substrate's.", "conduction_offset_eV": "The film's conduction edge less the substrate's.", "work_of_separation_J_per_m2": "The energy to part the interface into two relaxed slabs, with the film still strained.", "shortest_distance_across_A": "The shortest distance between an atom of the substrate and one of the film.", "interface_dipole_eV": "How far joining raises the film's levels against the substrate's, from where a common vacuum level puts them."}, "search": ["the learned potential PET-MAD, with D3's dispersion, relaxed 32 placings, and has a work of separation of 2.04 J/m² for this one", "MgPdF₆ ends, before relaxing and in one cell of its face, in F, F₂ at 0.8 Å, MgPd at 1.6 Å, F₃ at 2.4 Å (the cut goes through a plane of F₃, and leaves it partly filled, with F)", "RbLuSe₂ ends, before relaxing and in one cell of its face, in RbLuSe, Se at 0.5 Å"], "other_endings": [], "bonding": "shortest distance across 2.01 Å (Lu–F, the film's atom first); contacts within 1.17 times their covalent radii and 0.7 Å of both atoms' shortest: Lu–F 7.9 per nm² at 2.01–2.38 Å, Rb–F 8.8 per nm² at 2.53–2.83 Å, Rb–Pd 1.8 per nm² at 3.17–3.42 Å", "structure": {"cell_A": [[6.17, 7.145, 0.0], [-9.756, 7.145, 0.0], [0.0, 0.0, 51.2]], "symbols": "F F F Mg Pd F F F F F F Mg Pd F F F F F F Mg Pd F F F F F F Mg Pd F F F F F F Mg Pd F F F F F F Mg Pd F F F F F F Mg Pd F F F F F F Mg Pd F F F F F F Mg Pd F F F F F F Mg Pd F F F F F F Mg Pd F F F F F F Mg Pd F F F F F F Mg Pd F F F F F F Mg Pd F F F F F F Mg Pd F F F F F F Mg Pd F F F F F F Mg Pd F F F F F F Mg Pd F F F F F F Mg Pd F F F F F F Mg Pd F F F F F F Mg Pd F F F F F F Mg Pd F F F F F F Mg Pd F F F F F F Mg Pd F F F Se Rb Lu Se Se Rb Lu Se Se Rb Lu Se Se Rb Lu Se Se Rb Lu Se Se Rb Lu Se Se Rb Lu Se Se Rb Lu Se Se Rb Lu Se Se Rb Lu Se Se Rb Lu Se Se Rb Lu Se Se Rb Lu Se Se Rb Lu Se Se Rb Lu Se Se Rb Lu Se Se Rb Lu Se Se Rb Lu Se", "substrate_atoms": 192, "positions_from_the_learned_potential_A": [[-0.77, 7.53, 6.72], [-3.34, 7.58, 7.35], [-1.08, 12.43, 7.66], [-1.48, 10.9, 8.7], [-7.08, 7.14, 8.24], [-1.58, 9.0, 8.78], [-5.45, 6.64, 9.21], [-3.24, 11.28, 9.24], [-8.09, 6.65, 9.85], [-0.41, 11.31, 10.19], [0.98, 9.01, 10.11], [-9.75, 7.14, 10.8], [-4.04, 10.73, 10.91], [-3.75, 12.47, 11.63], [-2.35, 10.18, 11.61], [-0.81, 7.69, 11.73], [0.38, 10.16, 12.49], [-3.43, 7.68, 12.44], [-7.31, 5.39, 12.55], [-1.36, 10.72, 13.29], [-7.1, 7.14, 13.29], [-1.57, 8.9, 14.03], [-5.46, 6.61, 14.11], [-3.04, 11.27, 14.17], [-8.07, 6.6, 14.85], [-0.35, 11.25, 14.9], [1.07, 8.96, 14.99], [-3.59, 14.29, 15.72], [-4.02, 10.72, 15.72], [-3.79, 12.47, 16.46], [-2.37, 10.18, 16.54], [-0.82, 7.69, 16.6], [0.32, 10.17, 17.28], [-3.44, 7.68, 17.33], [-7.32, 5.39, 17.42], [-1.36, 10.72, 18.15], [-7.1, 7.14, 18.15], [-1.57, 8.9, 18.89], [-5.46, 6.61, 18.97], [-3.04, 11.27, 19.03], [-8.07, 6.6, 19.71], [-0.35, 11.25, 19.76], [1.07, 8.96, 19.85], [-3.59, 14.29, 20.58], [-4.02, 10.72, 20.58], [-3.8, 12.48, 21.33], [-2.4, 10.18, 21.5], [-0.73, 7.62, 21.75], [0.37, 10.18, 22.18], [-3.25, 7.45, 22.35], [-7.39, 5.5, 22.23], [-1.29, 10.85, 22.97], [-7.08, 7.2, 23.03], [-1.48, 9.1, 23.86], [-5.42, 6.6, 23.78], [-3.05, 11.78, 23.98], [-7.9, 6.82, 24.79], [-0.35, 11.43, 24.58], [3.15, 8.32, 26.37], [-4.61, 7.56, 25.21], [-3.98, 10.63, 25.23], [-4.16, 12.27, 26.37], [-2.29, 10.3, 25.97], [0.21, 11.02, 27.36], [-6.08, 7.53, 6.72], [-8.65, 7.58, 7.35], [3.37, 5.28, 7.66], [2.97, 3.75, 8.7], [3.54, 7.14, 8.24], [-6.89, 9.0, 8.78], [5.17, 6.64, 9.21], [1.21, 4.13, 9.24], [2.53, 6.65, 9.85], [-5.72, 11.31, 10.19], [-4.33, 9.01, 10.11], [0.87, 7.14, 10.8], [0.4, 3.58, 10.91], [0.7, 5.33, 11.63], [2.09, 3.03, 11.61], [-6.12, 7.69, 11.73], [-4.93, 10.16, 12.49], [-8.74, 7.68, 12.44], [3.31, 5.39, 12.55], [-6.67, 10.72, 13.29], [3.52, 7.14, 13.29], [-6.88, 8.9, 14.03], [5.16, 6.61, 14.11], [1.4, 4.12, 14.17], [2.54, 6.6, 14.85], [-5.66, 11.25, 14.9], [-4.24, 8.96, 14.99], [0.86, 7.14, 15.72], [0.43, 3.57, 15.72], [0.65, 5.33, 16.46], [2.08, 3.04, 16.54], [-6.13, 7.69, 16.6], [-4.99, 10.17, 17.28], [-8.75, 7.68, 17.33], [3.29, 5.39, 17.42], [-6.67, 10.72, 18.15], [3.52, 7.14, 18.15], [-6.88, 8.9, 18.89], [5.16, 6.61, 18.97], [1.4, 4.12, 19.03], [2.54, 6.6, 19.71], [-5.66, 11.25, 19.76], [-4.24, 8.96, 19.85], [0.86, 7.14, 20.58], [0.43, 3.57, 20.58], [0.69, 5.31, 21.34], [2.07, 3.01, 21.4], [-6.15, 7.72, 21.46], [-5.04, 10.19, 22.12], [-8.76, 7.74, 22.3], [3.4, 5.38, 22.2], [3.02, 3.6, 22.95], [3.51, 7.12, 22.94], [-6.74, 8.9, 23.85], [5.16, 6.77, 23.87], [1.47, 3.94, 24.08], [2.6, 6.48, 24.48], [-5.76, 11.11, 24.66], [-3.96, 9.08, 24.12], [-3.5, 13.74, 25.36], [0.29, 4.38, 25.54], [0.48, 8.09, 27.14], [1.5, 5.65, 26.51], [-4.74, 9.22, 26.45], [4.54, 7.53, 6.72], [1.97, 7.58, 7.35], [-1.94, 5.28, 7.66], [-2.34, 3.75, 8.7], [-1.77, 7.14, 8.24], [-2.44, 1.85, 8.78], [-0.14, 6.64, 9.21], [-4.1, 4.13, 9.24], [-2.78, 6.65, 9.85], [-1.27, 4.17, 10.19], [0.12, 1.87, 10.11], [-4.44, 7.14, 10.8], [1.26, 10.73, 10.91], [-4.61, 5.33, 11.63], [-3.21, 3.03, 11.61], [4.49, 7.69, 11.73], [-0.48, 3.01, 12.49], [1.88, 7.68, 12.44], [-2.0, 5.39, 12.55], [-2.22, 3.57, 13.29], [-1.79, 7.14, 13.29], [3.74, 8.9, 14.03], [-0.15, 6.61, 14.11], [-3.91, 4.12, 14.17], [-2.77, 6.6, 14.85], [-1.22, 4.11, 14.9], [0.21, 1.82, 14.99], [-4.45, 7.14, 15.72], [1.29, 10.72, 15.72], [-4.66, 5.33, 16.46], [-3.23, 3.04, 16.54], [4.49, 7.69, 16.6], [-0.54, 3.02, 17.28], [1.87, 7.68, 17.33], [-2.02, 5.39, 17.42], [-2.22, 3.57, 18.15], [-1.79, 7.14, 18.15], [3.74, 8.9, 18.89], [-0.15, 6.61, 18.97], [-3.91, 4.12, 19.03], [-2.77, 6.6, 19.71], [-1.22, 4.11, 19.76], [0.21, 1.82, 19.85], [-4.45, 7.14, 20.58], [1.29, 10.72, 20.58], [-4.63, 5.32, 21.34], [-3.23, 3.05, 21.41], [4.48, 7.77, 21.43], [-0.56, 3.07, 22.19], [1.83, 7.61, 22.22], [-1.66, 5.37, 23.04], [-2.28, 3.51, 23.01], [-1.64, 7.25, 23.39], [3.47, 8.87, 23.74], [-0.01, 7.06, 24.5], [-3.77, 4.11, 24.07], [-2.75, 6.94, 25.03], [-1.04, 3.05, 24.97], [-0.1, 0.75, 26.84], [1.51, 7.47, 25.77], [-4.93, 3.89, 25.62], [-5.22, 6.6, 26.75], [-3.35, 3.69, 26.8], [-1.02, 4.74, 26.95], [-5.22, 6.84, 44.43], [-4.88, 10.13, 44.48], [-7.93, 6.6, 43.93], [-1.36, 10.99, 44.01], [-8.01, 6.53, 41.24], [-4.43, 7.39, 41.2], [-1.43, 10.92, 41.18], [-4.23, 10.59, 40.99], [-1.34, 10.96, 38.34], [-7.27, 7.06, 38.11], [-4.19, 10.63, 38.11], [-3.79, 7.92, 37.89], [-4.2, 10.73, 35.29], [-0.71, 11.59, 35.07], [-3.8, 8.02, 35.06], [-6.64, 7.69, 34.84], [-3.74, 8.17, 32.31], [-3.7, 11.35, 31.73], [-6.53, 7.73, 31.99], [-6.06, 5.02, 31.77], [-6.47, 8.19, 29.3], [3.33, 3.95, 27.58], [-9.11, 7.49, 29.08], [-2.35, 12.04, 28.87], [-1.96, 4.46, 44.43], [-1.63, 7.75, 44.48], [-4.68, 4.22, 43.93], [1.89, 8.61, 44.01], [-4.76, 4.15, 41.24], [-1.18, 5.01, 41.2], [1.82, 8.53, 41.18], [-0.98, 8.2, 40.99], [1.91, 8.58, 38.34], [-4.02, 4.68, 38.11], [-0.94, 8.25, 38.11], [-0.54, 5.54, 37.89], [-0.95, 8.35, 35.29], [2.54, 9.21, 35.07], [-0.54, 5.64, 35.06], [-3.39, 5.31, 34.84], [-0.47, 5.77, 32.29], [-0.62, 9.02, 31.26], [-3.35, 5.49, 31.94], [-2.77, 2.65, 31.84], [-3.14, 5.64, 29.34], [-2.16, 8.23, 27.44], [-5.76, 5.62, 28.55], [2.75, 9.1, 29.6], [1.29, 2.07, 44.43], [1.62, 5.37, 44.48], [-1.42, 1.84, 43.93], [5.14, 6.22, 44.01], [-1.5, 1.77, 41.24], [2.07, 2.63, 41.2], [5.08, 6.15, 41.18], [2.27, 5.82, 40.99], [5.16, 6.2, 38.34], [-0.77, 2.3, 38.11], [2.31, 5.87, 38.11], [2.72, 3.16, 37.89], [2.31, 5.97, 35.29], [5.8, 6.83, 35.07], [2.71, 3.26, 35.06], [-0.14, 2.93, 34.84], [2.81, 3.36, 32.31], [2.86, 6.54, 32.12], [0.11, 3.03, 31.96], [-9.33, 7.43, 31.92], [0.11, 3.01, 29.25], [0.26, 6.17, 28.92], [-1.63, 2.56, 27.0], [3.9, 7.06, 29.15]], "relaxed_positions_A": [[-0.77, 7.53, 6.72], [-3.34, 7.58, 7.35], [-1.08, 12.43, 7.66], [-1.48, 10.9, 8.7], [-7.08, 7.14, 8.24], [-1.58, 9.0, 8.78], [-5.45, 6.64, 9.21], [-3.24, 11.28, 9.24], [-8.09, 6.65, 9.85], [-0.41, 11.31, 10.19], [0.98, 9.01, 10.11], [-9.75, 7.14, 10.8], [-4.04, 10.73, 10.91], [-3.75, 12.47, 11.63], [-2.35, 10.18, 11.61], [-0.81, 7.69, 11.73], [0.38, 10.16, 12.49], [-3.43, 7.68, 12.44], [-7.31, 5.39, 12.55], [-1.36, 10.72, 13.29], [-7.1, 7.14, 13.29], [-1.57, 8.9, 14.03], [-5.46, 6.61, 14.11], [-3.04, 11.27, 14.17], [-8.07, 6.6, 14.85], [-0.35, 11.25, 14.9], [1.07, 8.96, 14.99], [-3.59, 14.29, 15.72], [-4.02, 10.72, 15.72], [-3.79, 12.47, 16.46], [-2.37, 10.18, 16.54], [-0.82, 7.69, 16.6], [0.32, 10.17, 17.28], [-3.44, 7.68, 17.33], [-7.32, 5.39, 17.42], [-1.36, 10.72, 18.15], [-7.1, 7.14, 18.15], [-1.57, 8.9, 18.89], [-5.46, 6.61, 18.97], [-3.04, 11.27, 19.03], [-8.07, 6.6, 19.71], [-0.35, 11.25, 19.76], [1.07, 8.96, 19.85], [-3.59, 14.29, 20.58], [-4.02, 10.72, 20.58], [-3.76, 12.47, 21.3], [-2.38, 10.22, 21.44], [-0.67, 7.67, 21.75], [0.3, 10.23, 22.14], [-3.28, 7.55, 22.23], [-7.17, 5.57, 22.2], [-1.44, 10.96, 23.02], [-7.01, 7.29, 23.02], [-1.61, 9.15, 23.85], [-5.32, 6.83, 23.78], [-2.86, 11.98, 23.89], [-7.78, 7.0, 24.82], [-0.35, 11.38, 24.55], [3.3, 8.13, 26.21], [-4.6, 7.69, 25.37], [-4.1, 10.94, 25.83], [-3.88, 12.75, 26.9], [-2.4, 10.7, 26.67], [0.24, 10.76, 27.2], [-6.08, 7.53, 6.72], [-8.65, 7.58, 7.35], [3.37, 5.28, 7.66], [2.97, 3.75, 8.7], [3.54, 7.14, 8.24], [-6.89, 9.0, 8.78], [5.17, 6.64, 9.21], [1.21, 4.13, 9.24], [2.53, 6.65, 9.85], [-5.72, 11.31, 10.19], [-4.33, 9.01, 10.11], [0.87, 7.14, 10.8], [0.4, 3.58, 10.91], [0.7, 5.33, 11.63], [2.09, 3.03, 11.61], [-6.12, 7.69, 11.73], [-4.93, 10.16, 12.49], [-8.74, 7.68, 12.44], [3.31, 5.39, 12.55], [-6.67, 10.72, 13.29], [3.52, 7.14, 13.29], [-6.88, 8.9, 14.03], [5.16, 6.61, 14.11], [1.4, 4.12, 14.17], [2.54, 6.6, 14.85], [-5.66, 11.25, 14.9], [-4.24, 8.96, 14.99], [0.86, 7.14, 15.72], [0.43, 3.57, 15.72], [0.65, 5.33, 16.46], [2.08, 3.04, 16.54], [-6.13, 7.69, 16.6], [-4.99, 10.17, 17.28], [-8.75, 7.68, 17.33], [3.29, 5.39, 17.42], [-6.67, 10.72, 18.15], [3.52, 7.14, 18.15], [-6.88, 8.9, 18.89], [5.16, 6.61, 18.97], [1.4, 4.12, 19.03], [2.54, 6.6, 19.71], [-5.66, 11.25, 19.76], [-4.24, 8.96, 19.85], [0.86, 7.14, 20.58], [0.43, 3.57, 20.58], [0.67, 5.32, 21.31], [2.08, 3.08, 21.44], [-6.13, 7.79, 21.39], [-4.97, 10.2, 22.16], [-8.73, 7.71, 22.26], [3.53, 5.43, 22.22], [3.16, 3.7, 23.08], [3.51, 7.2, 22.93], [-6.76, 9.03, 23.83], [5.13, 6.99, 23.96], [1.44, 4.1, 23.85], [2.5, 6.49, 24.35], [-5.8, 11.34, 24.88], [-4.08, 9.37, 24.62], [-3.31, 13.41, 25.07], [0.29, 4.41, 25.37], [0.73, 7.95, 27.33], [1.56, 5.51, 26.4], [-4.63, 8.66, 27.0], [4.54, 7.53, 6.72], [1.97, 7.58, 7.35], [-1.94, 5.28, 7.66], [-2.34, 3.75, 8.7], [-1.77, 7.14, 8.24], [-2.44, 1.85, 8.78], [-0.14, 6.64, 9.21], [-4.1, 4.13, 9.24], [-2.78, 6.65, 9.85], [-1.27, 4.17, 10.19], [0.12, 1.87, 10.11], [-4.44, 7.14, 10.8], [1.26, 10.73, 10.91], [-4.61, 5.33, 11.63], [-3.21, 3.03, 11.61], [4.49, 7.69, 11.73], [-0.48, 3.01, 12.49], [1.88, 7.68, 12.44], [-2.0, 5.39, 12.55], [-2.22, 3.57, 13.29], [-1.79, 7.14, 13.29], [3.74, 8.9, 14.03], [-0.15, 6.61, 14.11], [-3.91, 4.12, 14.17], [-2.77, 6.6, 14.85], [-1.22, 4.11, 14.9], [0.21, 1.82, 14.99], [-4.45, 7.14, 15.72], [1.29, 10.72, 15.72], [-4.66, 5.33, 16.46], [-3.23, 3.04, 16.54], [4.49, 7.69, 16.6], [-0.54, 3.02, 17.28], [1.87, 7.68, 17.33], [-2.02, 5.39, 17.42], [-2.22, 3.57, 18.15], [-1.79, 7.14, 18.15], [3.74, 8.9, 18.89], [-0.15, 6.61, 18.97], [-3.91, 4.12, 19.03], [-2.77, 6.6, 19.71], [-1.22, 4.11, 19.76], [0.21, 1.82, 19.85], [-4.45, 7.14, 20.58], [1.29, 10.72, 20.58], [-4.59, 5.32, 21.32], [-3.22, 3.06, 21.37], [4.53, 7.83, 21.44], [-0.56, 3.05, 22.14], [1.86, 7.61, 22.14], [-1.62, 5.43, 22.94], [-2.26, 3.59, 22.99], [-1.68, 7.31, 23.36], [3.36, 8.94, 23.68], [-0.11, 7.16, 24.64], [-3.8, 4.17, 23.94], [-2.81, 6.94, 24.96], [-1.1, 3.13, 24.72], [-0.03, 0.87, 26.65], [1.56, 7.39, 25.77], [-4.91, 3.79, 25.5], [-5.42, 6.27, 26.43], [-3.34, 3.52, 26.66], [-1.0, 4.61, 26.82], [-5.62, 6.41, 44.27], [-5.28, 9.71, 44.32], [-8.33, 6.18, 43.77], [-1.77, 10.56, 43.85], [-8.41, 6.11, 41.08], [-4.84, 6.97, 41.04], [-1.83, 10.49, 41.02], [-4.63, 10.16, 40.83], [-1.75, 10.54, 38.18], [-7.68, 6.64, 37.95], [-4.6, 10.21, 37.95], [-4.19, 7.5, 37.73], [-4.6, 10.31, 35.13], [-1.11, 11.17, 34.9], [-4.2, 7.6, 34.9], [-7.05, 7.27, 34.68], [-4.2, 7.72, 32.15], [-4.27, 10.89, 31.48], [-6.98, 7.44, 31.84], [-6.58, 4.66, 31.52], [-6.89, 7.66, 29.12], [2.88, 3.14, 27.21], [-9.51, 7.1, 28.66], [-1.67, 11.29, 29.51], [-2.37, 4.03, 44.27], [-2.03, 7.32, 44.32], [-5.08, 3.8, 43.77], [1.49, 8.18, 43.85], [-5.16, 3.73, 41.08], [-1.58, 4.59, 41.04], [1.42, 8.11, 41.02], [-1.38, 7.78, 40.83], [1.51, 8.16, 38.18], [-4.43, 4.25, 37.95], [-1.34, 7.83, 37.95], [-0.94, 5.12, 37.73], [-1.35, 7.92, 35.13], [2.14, 8.78, 34.9], [-0.95, 5.21, 34.9], [-3.8, 4.88, 34.68], [-0.8, 5.32, 32.15], [-0.92, 8.52, 31.43], [-3.53, 5.13, 31.79], [-3.2, 2.27, 31.69], [-3.18, 5.56, 29.21], [-1.85, 8.28, 27.15], [-5.65, 5.4, 28.23], [2.41, 8.6, 29.47], [0.88, 1.65, 44.27], [1.22, 4.94, 44.32], [-1.83, 1.42, 43.77], [4.74, 5.8, 43.85], [-1.91, 1.35, 41.08], [1.67, 2.21, 41.04], [4.67, 5.73, 41.02], [1.87, 5.4, 40.83], [4.76, 5.78, 38.18], [-1.17, 1.87, 37.95], [1.91, 5.45, 37.95], [2.31, 2.74, 37.73], [1.9, 5.54, 35.13], [5.39, 6.4, 34.9], [2.31, 2.83, 34.9], [-0.54, 2.5, 34.68], [2.35, 2.98, 32.13], [2.55, 6.18, 32.02], [-0.33, 2.57, 31.86], [-9.72, 6.99, 31.62], [-0.22, 2.6, 29.14], [0.23, 5.82, 28.88], [-1.58, 2.48, 26.74], [3.59, 6.63, 28.96]], "largest_force_eV_per_A": 0.146}, "notes_on_the_results": {"warnings": ["Alone, the slab of MgPdF₆ has states deep in its gap, as a face that isn't fully reconstructed does. Its bare levels, the dipole and the work may therefore be far from a real surface's, and so may the line-up where the crystals hardly bond.", "The joined cell has next to no gap in r²SCAN, so the offsets depend on how the states there are filled.", "The joined cell has rearranged, moving an atom of F in MgPdF₆ by 2.9 Å and an atom of Lu in RbLuSe₂ by 2.8 Å, and another search could end elsewhere.", "The crystals have begun to react or mix, and the values include that. These atoms have lost at least half of their shortest bonds to their own crystal, and are bonded to the other: 3 F of MgPdF₆ (from Pd to Lu), 2 F of MgPdF₆ (from Pd to Rb), 1 Rb of RbLuSe₂ (from Se to F) and 1 Lu of RbLuSe₂ (from Se to F).", "Relaxation hadn't settled in the joined cell (0.15 eV/Å)."]}, "run_times": ["structure search with the learned potential PET-MAD and D3 (264 atoms): 902 s on 16 vCPUs (AMD EPYC).", "r²SCAN+rVV10 potentials and edges of a bulk crystal in our DFT code (8 atoms): 14 s on 16 vCPUs (Intel Xeon).", "HSE06 band edges of a bulk crystal in our DFT code (8 atoms): 21 s on 16 vCPUs (Intel Xeon).", "r²SCAN+rVV10 potentials and edges of a bulk crystal in our DFT code (4 atoms): 6 s on 16 vCPUs (AMD EPYC).", "HSE06 band edges of a bulk crystal in our DFT code (4 atoms): 39 s on 16 vCPUs (AMD EPYC).", "r²SCAN+rVV10 relaxation of a slab in our DFT code, 4 runs (72 to 264 atoms): 312 to 22,704 s each on 16 vCPUs (Intel Xeon).", "r²SCAN+rVV10 single point of a slab in our DFT code, 2 runs (72 to 264 atoms): 216 to 8,299 s each on 16 vCPUs (Intel Xeon).", "r²SCAN+rVV10 relaxation of a slab in our DFT code (192 atoms): 260 s on 16 vCPUs (AMD EPYC).", "r²SCAN+rVV10 single point of a slab in our DFT code (192 atoms): 148 s on 16 vCPUs (Intel Xeon)."]}